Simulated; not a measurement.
{"title": "Electromigration through the bulk of Al3Zr: activation energies and diffusion coefficients", "crystal": {"formula": "Al3Zr", "structure": "L12", "space group": "Pm-3m (221)", "r²SCAN conventional cell's edges in Å, and its angles": [4.086, 4.086, 4.086, 90.0, 90.0, 90.0]}, "method": "Plane-wave PAW DFT in our DFT code, in a periodic cell of 108 sites, at the perfect crystal's lattice at 0 K, with no spin–orbit coupling or zero-point energy. The learned potential PET-MAD proposed the starting structures, and gives none of the values. Structures and vibrations are r²SCAN's, without spin, with 0.25 eV of Gaussian smearing and k-points about 0.26 Å⁻¹ apart. Energies are single points on an interpolated mesh that is three times as fine, extrapolated from 0.15 eV of smearing to none, each with a search for lower electronic and magnetic states at 0.36 Å⁻¹. PBEsol and RPBE take those structures, scaled to their own volumes of the crystal. The smooth cutoff's middle is 360 eV in r²SCAN and 360 eV in the others. Each energy is corrected to zero pressure, by r²SCAN's stress and bulk modulus. Saddles are from climbing-image elastic bands, and each carrier counts only the lowest routes that were found.", "lab_check": "This method missed its lab check. The main method differed from the measured values of 12 energies of vacancies' formation and migration by 12% on average; 5 elements' activation energies of self-diffusion by 3% on average; 5 elements' diffusion coefficients at high temperatures by a factor of 6.9 on average (all too low); 7 tracers' activation energies in compounds by 27% on average (5 too high); and 4 tracers' diffusion coefficients in compounds by a factor of 110 on average (all too low). Those are in Al, Co, Cu, Mo, MoSi2, Ni2Si, Ni3Al, NiAl, TiAl and W, and we found no firm value for Ru, Rh or Ir. Only the compounds' tracers were outside our limits. Compounds were taken as exactly stoichiometric, though a slight excess of one element can move their energies by more than these misses.", "our_tests": "In r²SCAN, in five or six crystals of high symmetry, cells of over twice the size moved 24 single defects' formation energies by 2% on average (0.13 eV at most), and 10 vacancies' barriers by 2% (0.08 eV). One of those cells' 9 searches for an interstitial missed its lowest form, by 0.2 eV. Denser k-points moved such energies by under 1% on average, and prefactors by up to threefold. A second search, on another potential, repeated 20 of 20 defects' barriers, and VASP's single points differed on 13 by under 1% on average (0.04 eV at most). A search can still miss a lower form or route. ", "about": "A current moves atoms by biasing their diffusion, and this gives that diffusion through the bulk, from the listed carriers alone. Their walks' count of parallel paths can be threefold off. A narrow line's surfaces and boundaries are usually faster. An activation energy is the slope of an Arrhenius plot at 300 °C, and includes the carrier's formation. An element's D is its drift speed under a unit force on its atoms, times kT. It counts only net transport. Cycles that swap like atoms add nothing to it, so a tracer can diffuse many times faster, with a lower activation energy. The faster element's drift first changes the composition, while a void needs whole formula units to leave, whose D is that with the composition kept. The divacancy has one vacancy of each element, and an antisite's vacancy is on the sites that the antisite has joined. Defects are dilute and in equilibrium, which a real film may be far from at 400 °C or less. All methods take their entropies from r²SCAN's classical harmonic vibrations, with any under 1.0 THz raised to that, and with an even thermal expansion to first order. Electrons' and spins' entropies are left out. A compound's formation energies are effective ones: the slope of the Arrhenius plot of a defect's number at 300 °C, at a fixed composition, which is about zero for the defect that holds an excess. An excess of either element is held in solution, though a real crystal may shed it as another phase. The temperatures stand for a working chip, an accelerated test and the hottest step in making its wiring, at zero pressure. The current's force isn't calculated here.", "by composition": {"stoichiometric": {"in any direction": {"each carrier's activation energy at its limiting saddle, eV": {"Al vacancy": {"r²SCAN": 1.66, "PBEsol": 1.64, "RPBE": 1.42}, "Zr vacancy": {"r²SCAN": 4.29, "PBEsol": 4.16, "RPBE": 3.75}, "Al antisite with a vacancy": {"r²SCAN": 5.95, "PBEsol": 5.77, "RPBE": 5.24}, "Zr antisite with a vacancy": {"r²SCAN": 2.77, "PBEsol": 2.56, "RPBE": 2.29}, "divacancy": {"r²SCAN": 3.81, "PBEsol": 3.81, "RPBE": 3.32}, "Al interstitial": {"r²SCAN": 3.43, "PBEsol": 3.58, "RPBE": 3.3}, "Zr interstitial": {"r²SCAN": 5.47, "PBEsol": 5.42, "RPBE": 5.0}}, "Al": {"set mainly, in r²SCAN at 300 °C, by the": "Al vacancy", "activation energy, eV": {"r²SCAN": 1.66, "PBEsol": 1.64, "RPBE": 1.42, "spread": "0.24 eV, or 15% of their mean size"}, "r²SCAN prefactor, cm²/s": 0.008, "r²SCAN activation volume, in atoms' volumes": 0.92, "log10 of D, in cm²/s": {"100 °C": {"r²SCAN": -24.5, "PBEsol": -24.5, "RPBE": -21.4, "spread": 3.1}, "300 °C": {"r²SCAN": -16.7, "PBEsol": -16.7, "RPBE": -14.7, "spread": 2.0}, "400 °C": {"r²SCAN": -14.5, "PBEsol": -14.6, "RPBE": -12.8, "spread": 1.8}}}, "Zr": {"set mainly, in r²SCAN at 300 °C, by the": "Zr antisite with a vacancy", "activation energy, eV": {"r²SCAN": 2.75, "PBEsol": 2.56, "RPBE": 2.28, "spread": "0.48 eV, or 19% of their mean size"}, "r²SCAN prefactor, cm²/s": 0.08, "r²SCAN activation volume, in atoms' volumes": 1.27, "log10 of D, in cm²/s": {"100 °C": {"r²SCAN": -38.3, "PBEsol": -36.7, "RPBE": -32.5, "spread": 5.8}, "300 °C": {"r²SCAN": -25.3, "PBEsol": -24.5, "RPBE": -21.6, "spread": 3.7}, "400 °C": {"r²SCAN": -21.7, "PBEsol": -21.2, "RPBE": -18.7, "spread": 3.0}}}, "whole formula units": {"set mainly, in r²SCAN at 300 °C, by the": "Zr antisite with a vacancy", "activation energy, eV": {"r²SCAN": 2.75, "PBEsol": 2.56, "RPBE": 2.28, "spread": "0.48 eV, or 19% of their mean size"}, "r²SCAN prefactor, cm²/s": 0.3, "r²SCAN activation volume, in atoms' volumes": 1.27, "log10 of D, in cm²/s": {"100 °C": {"r²SCAN": -37.7, "PBEsol": -36.1, "RPBE": -31.9, "spread": 5.8}, "300 °C": {"r²SCAN": -24.7, "PBEsol": -23.9, "RPBE": -21.0, "spread": 3.7}, "400 °C": {"r²SCAN": -21.1, "PBEsol": -20.6, "RPBE": -18.1, "spread": 3.0}}}}}, "0.2 at.% more Al": {"in any direction": {"each carrier's activation energy at its limiting saddle, eV": {"Al vacancy": {"r²SCAN": 1.89, "PBEsol": 1.9, "RPBE": 1.61}, "Zr vacancy": {"r²SCAN": 3.62, "PBEsol": 3.4, "RPBE": 3.17}, "Al antisite with a vacancy": {"r²SCAN": 4.38, "PBEsol": 3.98, "RPBE": 3.88}, "Zr antisite with a vacancy": {"r²SCAN": 3.89, "PBEsol": 3.83, "RPBE": 3.26}, "divacancy": {"r²SCAN": 3.36, "PBEsol": 3.3, "RPBE": 2.93}, "Al interstitial": {"r²SCAN": 3.2, "PBEsol": 3.33, "RPBE": 3.1}, "Zr interstitial": {"r²SCAN": 6.14, "PBEsol": 6.19, "RPBE": 5.58}}, "Al": {"set mainly, in r²SCAN at 300 °C, by the": "Al vacancy", "activation energy, eV": {"r²SCAN": 1.89, "PBEsol": 1.9, "RPBE": 1.61, "spread": "0.29 eV, or 16% of their mean size"}, "r²SCAN prefactor, cm²/s": 0.04, "r²SCAN activation volume, in atoms' volumes": 1.18, "log10 of D, in cm²/s": {"100 °C": {"r²SCAN": -26.9, "PBEsol": -27.1, "RPBE": -23.2, "spread": 3.9}, "300 °C": {"r²SCAN": -18.0, "PBEsol": -18.1, "RPBE": -15.6, "spread": 2.5}, "400 °C": {"r²SCAN": -15.5, "PBEsol": -15.7, "RPBE": -13.5, "spread": 2.2}}}, "Zr": {"set mainly, in r²SCAN at 300 °C, by the": "divacancy", "activation energy, eV": {"r²SCAN": 3.38, "PBEsol": 3.32, "RPBE": 3.14, "spread": "0.24 eV, or 7% of their mean size"}, "r²SCAN prefactor, cm²/s": 0.2, "r²SCAN activation volume, in atoms' volumes": 1.38, "log10 of D, in cm²/s": {"100 °C": {"r²SCAN": -46.4, "PBEsol": -45.6, "RPBE": -40.6, "spread": 5.8}, "300 °C": {"r²SCAN": -30.5, "PBEsol": -30.0, "RPBE": -26.3, "spread": 4.2}, "400 °C": {"r²SCAN": -26.1, "PBEsol": -25.7, "RPBE": -22.2, "spread": 3.9}}}, "whole formula units": {"set mainly, in r²SCAN at 300 °C, by the": "divacancy", "activation energy, eV": {"r²SCAN": 3.38, "PBEsol": 3.32, "RPBE": 3.14, "spread": "0.24 eV, or 7% of their mean size"}, "r²SCAN prefactor, cm²/s": 0.7, "r²SCAN activation volume, in atoms' volumes": 1.38, "log10 of D, in cm²/s": {"100 °C": {"r²SCAN": -45.8, "PBEsol": -45.0, "RPBE": -40.0, "spread": 5.8}, "300 °C": {"r²SCAN": -29.9, "PBEsol": -29.4, "RPBE": -25.7, "spread": 4.2}, "400 °C": {"r²SCAN": -25.5, "PBEsol": -25.1, "RPBE": -21.6, "spread": 3.9}}}}}, "0.2 at.% more Zr": {"in any direction": {"each carrier's activation energy at its limiting saddle, eV": {"Al vacancy": {"r²SCAN": 1.4, "PBEsol": 1.43, "RPBE": 1.23}, "Zr vacancy": {"r²SCAN": 5.08, "PBEsol": 4.8, "RPBE": 4.33}, "Al antisite with a vacancy": {"r²SCAN": 7.79, "PBEsol": 7.27, "RPBE": 6.59}, "Zr antisite with a vacancy": {"r²SCAN": 1.46, "PBEsol": 1.49, "RPBE": 1.32}, "divacancy": {"r²SCAN": 4.33, "PBEsol": 4.24, "RPBE": 3.7}, "Al interstitial": {"r²SCAN": 3.69, "PBEsol": 3.8, "RPBE": 3.49}, "Zr interstitial": {"r²SCAN": 4.68, "PBEsol": 4.78, "RPBE": 4.42}}, "Al": {"set mainly, in r²SCAN at 300 °C, by the": "Al vacancy", "activation energy, eV": {"r²SCAN": 1.4, "PBEsol": 1.43, "RPBE": 1.23, "spread": "0.20 eV, or 15% of their mean size"}, "r²SCAN prefactor, cm²/s": 0.001, "r²SCAN activation volume, in atoms' volumes": 0.81, "log10 of D, in cm²/s": {"100 °C": {"r²SCAN": -21.9, "PBEsol": -22.3, "RPBE": -19.5, "spread": 2.8}, "300 °C": {"r²SCAN": -15.3, "PBEsol": -15.5, "RPBE": -13.7, "spread": 1.8}, "400 °C": {"r²SCAN": -13.4, "PBEsol": -13.7, "RPBE": -12.1, "spread": 1.6}}}, "Zr": {"set mainly, in r²SCAN at 300 °C, by the": "Zr antisite with a vacancy", "activation energy, eV": {"r²SCAN": 1.44, "PBEsol": 1.48, "RPBE": 1.31, "spread": "0.17 eV, or 12% of their mean size"}, "r²SCAN prefactor, cm²/s": 3e-06, "r²SCAN activation volume, in atoms' volumes": 0.71, "log10 of D, in cm²/s": {"100 °C": {"r²SCAN": -25.0, "PBEsol": -25.6, "RPBE": -23.3, "spread": 2.3}, "300 °C": {"r²SCAN": -18.2, "PBEsol": -18.6, "RPBE": -17.1, "spread": 1.5}, "400 °C": {"r²SCAN": -16.3, "PBEsol": -16.7, "RPBE": -15.4, "spread": 1.3}}}, "whole formula units": {"set mainly, in r²SCAN at 300 °C, by the": "Zr antisite with a vacancy", "activation energy, eV": {"r²SCAN": 1.44, "PBEsol": 1.48, "RPBE": 1.31, "spread": "0.17 eV, or 12% of their mean size"}, "r²SCAN prefactor, cm²/s": 1e-05, "r²SCAN activation volume, in atoms' volumes": 0.71, "log10 of D, in cm²/s": {"100 °C": {"r²SCAN": -24.4, "PBEsol": -25.0, "RPBE": -22.7, "spread": 2.3}, "300 °C": {"r²SCAN": -17.6, "PBEsol": -18.0, "RPBE": -16.5, "spread": 1.5}, "400 °C": {"r²SCAN": -15.7, "PBEsol": -16.1, "RPBE": -14.8, "spread": 1.3}}}}}}, "for reference, copper, calculated alike": {"set mainly, in r²SCAN at 300 °C, by the": "Cu vacancy", "activation energy, eV": {"r²SCAN": 1.96, "PBEsol": 2.07, "RPBE": 1.68, "spread": "0.39 eV, or 20% of their mean size"}, "r²SCAN prefactor, cm²/s": 0.05, "r²SCAN activation volume, in atoms' volumes": 0.83, "log10 of D, in cm²/s": {"100 °C": {"r²SCAN": -27.8, "PBEsol": -29.3, "RPBE": -24.1, "spread": 5.2}, "300 °C": {"r²SCAN": -18.6, "PBEsol": -19.5, "RPBE": -16.1, "spread": 3.4}, "400 °C": {"r²SCAN": -16.0, "PBEsol": -16.8, "RPBE": -13.9, "spread": 2.9}}}}